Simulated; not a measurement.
{"material": "P-3m1 BaMg₂As₂(0001) on P4₂/mnm NiF₂(100)", "family": "junctions of semiconductors and insulators", "design": {"substrate": "NiF2", "film": "BaMg2As2", "fit": 1}, "method": "One abrupt interface between two stoichiometric slabs in vacuum, at 0 K, with the film strained to the substrate. Indices are on the axes of each space group's standard setting. Each crystal was relaxed beforehand in r²SCAN+rVV10 in VASP. The learned potential PET-MAD ranked its faces and endings, and with D3 chose the arrangement, and but for magnetic metals and some other magnets set the film's thinning and inner displacements and each slab's far face, which DFT holds as they are. r²SCAN+rVV10 in our DFT code (PAW, 480 eV, dipole correction) relaxed up to 6 Å on each side of the interface, and the same atoms of each slab alone, for up to three pairs of endings. The values are those of the pair with the highest work of separation less the cost of its two cuts, which is the potential's less what the bare slabs gain in DFT. Band edges are those of the unstrained bulk crystals in HSE06, plus any spin–orbit shift from r²SCAN in VASP, lined up by the atoms' potentials in each slab's middle, and followed to the interface along any field there.", "check_against_measurements": {"summary": "The valence offsets were compared with published measurements on 103 pairs, whatever face was measured, and the conduction offsets on 40, many of them derived from measured gaps. They were 0.91 and 0.93 eV off (root mean square). Half of the valence offsets were within 0.38 eV, but 19 missed by over 1 eV, and the worst by 3.9 eV. Sorted afterwards, those with a face that is said to be made neutral by a partly filled plane, or with a warning of a field, did no better than predicting no change, and those with a gap of over 6 eV were about 1.2 eV off. The work and the dipole are unchecked. About a fifth of the library was added after this comparison: most of its magnets, ordered alloys and semimetals, every crystal of over 24 atoms, and those with Pr, Nd or a noble gas.", "properties": {"valence offset": {"bar": "missed, with a mean error in a change of 0.92 eV, against a bar of 0.35 and 1.76 for predicting no change", "least_change_taken_as_resolved": "0.95 eV"}, "conduction offset": {"bar": "missed, with a mean error in a change of 0.70 eV, against a bar of 0.35 and 1.42 for predicting no change", "least_change_taken_as_resolved": "0.95 eV"}}}, "warnings": ["HSE06 can miss a magnet's gap by over 1 eV. It makes those of iron(III)'s and chromium(III)'s oxides too wide, and those of manganese(II)'s compounds too narrow.", "Nothing tests how far the two crystals would react in time, or whether this interface could be grown. Other faces, endings or oxygen contents can give very different values."], "substrate": {"formula": "NiF2", "space_group": "P4_2/mnm", "lattice_lengths_A": [4.618, 4.618, 3.058], "face": "(100)", "cells_in_the_ending": 1, "outer_planes_before_relaxing": "F, Ni at 0.9 Å, F at 1.8 Å, F at 2.3 Å", "on_the_relaxed_bare_face": "each element's outermost atom lies at a depth of 0.0 Å for F and 0.9 Å for Ni", "space_group_note": "The group is that without the spins. The cell was relaxed in a magnetic order of lower symmetry.", "hse06_gap_eV": 5.99, "r2scan_rvv10_gap_without_spin_orbit_coupling_eV": 3.04, "spin_orbit_coupling_included": false, "bare_ionisation_energy_eV": 9.45, "bare_electron_affinity_eV": 3.46}, "film": {"formula": "BaMg2As2", "space_group": "P-3m1", "lattice_lengths_A": [4.468, 4.468, 7.729], "face": "(0001)", "cells_in_the_ending": 1, "outer_planes_before_relaxing": "Mg, As at 0.8 Å, Ba at 2.9 Å", "on_the_relaxed_bare_face": "each element's outermost atom lies at a depth of 0.0 Å for Mg, 0.6 Å for As and 2.7 Å for Ba", "note": "The lattice lengths are the unstrained crystal's, and the bare levels the strained film's.", "hse06_gap_eV": 1.57, "r2scan_rvv10_gap_without_spin_orbit_coupling_eV": 1.4, "spin_orbit_coupling_included": true, "bare_ionisation_energy_eV": 4.34, "bare_electron_affinity_eV": 2.76}, "fit": "4 cells of BaMg₂As₂(0001) on 5 of NiF₂(100), with [11-20] along [010], in 70.6 Å² and 180 atoms; the film is strained by +3.4% and −1.2% in the plane and −0.5% along its normal", "values": {"valence_offset_eV": 3.52, "conduction_offset_eV": -0.9, "work_of_separation_J_per_m2": 0.81, "shortest_distance_across_A": 1.95, "interface_dipole_eV": -1.59, "alignment": "straddling (type I), with the lower conduction edge in BaMg₂As₂ and the higher valence edge in BaMg₂As₂"}, "standard_errors": {}, "definitions": {"valence_offset_eV": "The film's valence edge less the substrate's.", "conduction_offset_eV": "The film's conduction edge less the substrate's.", "work_of_separation_J_per_m2": "The energy to part the interface into two relaxed slabs, with the film still strained.", "shortest_distance_across_A": "The shortest distance between an atom of the substrate and one of the film.", "interface_dipole_eV": "How far joining raises the film's levels against the substrate's, from where a common vacuum level puts them."}, "search": ["the learned potential PET-MAD, with D3's dispersion, relaxed 32 placings, and has a work of separation of 0.62 J/m² for this one", "NiF₂ ends, before relaxing and in one cell of its face, in F, Ni at 0.9 Å, F at 1.8 Å, F at 2.3 Å", "BaMg₂As₂ ends, before relaxing and in one cell of its face, in Mg, As at 0.8 Å, Ba at 2.9 Å", "the potential has no spin, and was given Mg in place of Ni"], "other_endings": [], "bonding": "shortest distance across 1.95 Å (Mg–F, the film's atom first); contacts within 1.17 times their covalent radii and 0.7 Å of both atoms' shortest: Mg–F 5.7 per nm² at 1.95–2.00 Å, As–Ni 2.8 per nm² at 2.80 Å", "magnetism": ["bulk NiF₂ is antiferromagnetic, with 1.7 µB on Ni, which came lowest from 7 collinear starts in VASP's r²SCAN before it was relaxed, by 14 meV for each magnetic atom; longer and non-collinear orders weren't tried, and the real crystal's may differ", "in our DFT code's spheres, which differ from VASP's, its magnetic atoms nearest the interface have 1.6 µB on Ni, against 1.7 µB on Ni at the bare face; inside the slab they have 1.7 µB on Ni", "NiF₂'s cells are counted as magnetic ones, and its slab's moments needn't cancel", "with spins started as in the bulk, the joined cell has 0.0 µB, and its parts 0.0"], "moments_of_the_structures_atoms_bohr_magnetons": [-0.09, -1.67, -0.02, 0.02, 1.69, 0.04, -0.04, -1.7, -0.04, 0.04, 1.7, 0.04, -0.04, -1.7, -0.03, 0.03, 1.7, 0.04, -0.03, -1.71, -0.02, 0.03, 1.63, 0.06, -0.09, -1.67, -0.02, 0.02, 1.69, 0.04, -0.04, -1.7, -0.04, 0.04, 1.7, 0.04, -0.04, -1.7, -0.03, 0.03, 1.7, 0.03, -0.04, -1.71, -0.05, 0.03, 1.62, 0.07, -0.09, -1.67, -0.02, 0.02, 1.69, 0.04, -0.04, -1.7, -0.04, 0.04, 1.7, 0.04, -0.04, -1.7, -0.03, 0.04, 1.7, 0.03, -0.03, -1.69, -0.02, 0.03, 1.63, 0.06, -0.09, -1.67, -0.02, 0.02, 1.69, 0.04, -0.04, -1.7, -0.04, 0.04, 1.7, 0.04, -0.04, -1.7, -0.04, 0.04, 1.7, 0.04, -0.03, -1.69, -0.02, 0.03, 1.62, 0.1, -0.09, -1.67, -0.02, 0.02, 1.69, 0.04, -0.04, -1.7, -0.04, 0.04, 1.7, 0.04, -0.04, -1.7, -0.04, 0.03, 1.7, 0.04, -0.04, -1.7, -0.05, 0.02, 1.6, 0.07, 0.0, 0.0, 0.0, 0.0, 0.0, 0.0, 0.0, 0.0, 0.0, 0.0, 0.0, 0.0, 0.01, 0.02, -0.0, 0.0, 0.0, 0.0, 0.0, 0.0, 0.0, 0.0, 0.0, 0.0, 0.0, 0.0, 0.0, 0.01, 0.09, 0.0, 0.0, 0.0, 0.0, 0.0, 0.0, 0.0, 0.0, 0.0, 0.0, 0.0, 0.0, 0.0, 0.01, 0.06, -0.0, 0.0, 0.0, 0.0, 0.0, 0.0, 0.0, 0.0, 0.0, 0.0, 0.0, 0.0, 0.0, 0.01, 0.07, -0.0], "structure": {"cell_A": [[0.0, 4.618, 0.0], [-15.289, 0.0, 0.0], [0.0, 0.0, 56.0]], "symbols": "F Ni F F Ni F F Ni F F Ni F F Ni F F Ni F F Ni F F Ni F F Ni F F Ni F F Ni F F Ni F F Ni F F Ni F F Ni F F Ni F F Ni F F Ni F F Ni F F Ni F F Ni F F Ni F F Ni F F Ni F F Ni F F Ni F F Ni F F Ni F F Ni F F Ni F F Ni F F Ni F F Ni F F Ni F F Ni F F Ni F F Ni F F Ni F F Ni F F Ni F Mg As Ba As Mg Mg As Ba As Mg Mg As Ba As Mg Mg As Ba As Mg Mg As Ba As Mg Mg As Ba As Mg Mg As Ba As Mg Mg As Ba As Mg Mg As Ba As Mg Mg As Ba As Mg Mg As Ba As Mg Mg As Ba As Mg", "substrate_atoms": 120, "positions_from_the_learned_potential_A": [[-12.23, 1.66, 7.59], [-10.7, 2.25, 8.57], [-12.23, 3.32, 9.42], [-10.7, 0.94, 10.01], [-12.23, 0.0, 10.89], [-10.7, 3.7, 11.78], [-12.23, 1.39, 12.29], [-10.7, 2.31, 13.18], [-12.23, 3.22, 14.09], [-10.7, 0.91, 14.58], [-12.23, 4.62, 15.49], [-10.7, 3.71, 16.4], [-12.23, 1.4, 16.89], [-10.7, 2.31, 17.8], [-12.23, 3.22, 18.71], [-10.7, 0.91, 19.2], [-12.23, 0.0, 20.11], [-10.69, 3.7, 21.05], [-12.23, 1.34, 21.6], [-10.68, 2.3, 22.45], [-12.23, 3.22, 23.31], [-10.69, 0.99, 23.94], [-12.31, 4.6, 24.62], [-10.88, 4.12, 25.82], [-9.17, 1.66, 7.59], [-7.65, 2.25, 8.57], [-9.17, 3.32, 9.42], [-7.65, 0.94, 10.01], [-9.17, 0.0, 10.89], [-7.65, 3.7, 11.78], [-9.17, 1.39, 12.29], [-7.64, 2.31, 13.18], [-9.17, 3.22, 14.09], [-7.64, 0.91, 14.58], [-9.17, 4.62, 15.49], [-7.64, 3.71, 16.4], [-9.17, 1.4, 16.89], [-7.64, 2.31, 17.8], [-9.17, 3.22, 18.71], [-7.64, 0.91, 19.2], [-9.17, 0.0, 20.11], [-7.66, 3.71, 21.07], [-9.16, 1.38, 21.59], [-7.66, 2.32, 22.47], [-9.17, 3.24, 23.48], [-7.6, 0.95, 24.03], [-9.08, 4.58, 25.0], [-7.29, 3.42, 25.51], [-6.12, 1.66, 7.59], [-4.59, 2.25, 8.57], [-6.12, 3.32, 9.42], [-4.59, 0.94, 10.01], [-6.12, 0.0, 10.89], [-4.59, 3.7, 11.78], [-6.12, 1.39, 12.29], [-4.59, 2.31, 13.18], [-6.12, 3.22, 14.09], [-4.59, 0.91, 14.58], [-6.12, 4.62, 15.49], [-4.59, 3.71, 16.4], [-6.12, 1.4, 16.89], [-4.59, 2.31, 17.8], [-6.12, 3.22, 18.71], [-4.59, 0.91, 19.2], [-6.12, 0.0, 20.11], [-4.6, 3.72, 20.96], [-6.18, 1.37, 21.51], [-4.6, 2.27, 22.22], [-6.03, 3.2, 23.25], [-4.6, 0.92, 23.61], [-6.01, 4.57, 24.6], [-4.38, 4.56, 25.77], [-3.06, 1.66, 7.59], [-1.53, 2.25, 8.57], [-3.06, 3.32, 9.42], [-1.53, 0.94, 10.01], [-3.06, 0.0, 10.89], [-1.53, 3.7, 11.78], [-3.06, 1.39, 12.29], [-1.53, 2.31, 13.18], [-3.06, 3.22, 14.09], [-1.53, 0.91, 14.58], [-3.06, 4.62, 15.49], [-1.53, 3.71, 16.4], [-3.06, 1.4, 16.89], [-1.53, 2.31, 17.8], [-3.06, 3.22, 18.71], [-1.53, 0.91, 19.2], [-3.06, 0.0, 20.11], [-1.53, 3.71, 21.01], [-3.01, 1.36, 21.5], [-1.49, 2.35, 22.38], [-3.15, 3.21, 23.13], [-1.5, 1.07, 23.86], [-3.01, 0.0, 24.39], [-1.72, 3.57, 25.28], [-0.0, 1.66, 7.59], [-13.76, 2.25, 8.57], [-0.0, 3.32, 9.42], [-13.76, 0.94, 10.01], [-0.0, 0.0, 10.89], [-13.76, 3.7, 11.78], [-15.29, 1.39, 12.29], [-13.76, 2.31, 13.18], [0.0, 3.22, 14.09], [-13.76, 0.91, 14.58], [0.0, 4.62, 15.49], [-13.76, 3.71, 16.4], [0.0, 1.4, 16.89], [-13.76, 2.31, 17.8], [0.0, 3.22, 18.71], [-13.76, 0.91, 19.2], [0.0, 0.0, 20.11], [-13.75, 3.7, 21.02], [-15.27, 1.37, 21.54], [-13.78, 2.32, 22.42], [-15.27, 3.33, 23.26], [-13.83, 1.04, 24.01], [-0.13, 4.59, 24.86], [-13.83, 3.65, 25.59], [-4.54, 2.65, 48.41], [-3.29, 0.34, 47.84], [-5.83, 0.34, 45.66], [-4.57, 2.65, 43.57], [-3.31, 0.34, 42.77], [-4.55, 2.65, 40.88], [-3.29, 0.34, 40.09], [-5.84, 0.34, 37.98], [-4.57, 2.65, 35.88], [-3.31, 0.34, 35.08], [-4.55, 2.65, 33.19], [-3.29, 0.34, 32.39], [-5.89, 0.35, 30.31], [-4.63, 2.63, 28.39], [-3.45, 0.31, 27.56], [-0.72, 0.34, 48.41], [-14.75, 2.65, 47.84], [-2.0, 2.65, 45.66], [-0.74, 0.34, 43.57], [-14.78, 2.65, 42.77], [-0.73, 0.34, 40.88], [-14.76, 2.65, 40.09], [-2.02, 2.65, 37.98], [-0.74, 0.34, 35.88], [-14.78, 2.65, 35.08], [-0.73, 0.34, 33.19], [-14.76, 2.65, 32.39], [-1.98, 2.67, 30.17], [-0.7, 0.54, 27.81], [-14.59, 2.85, 27.36], [-12.18, 2.65, 48.41], [-10.93, 0.34, 47.84], [-13.47, 0.34, 45.66], [-12.21, 2.65, 43.57], [-10.96, 0.34, 42.77], [-12.19, 2.65, 40.88], [-10.94, 0.34, 40.09], [-13.48, 0.34, 37.98], [-12.21, 2.65, 35.88], [-10.96, 0.34, 35.08], [-12.19, 2.65, 33.19], [-10.94, 0.34, 32.39], [-13.55, 0.32, 30.3], [-12.21, 2.53, 28.43], [-10.99, 0.2, 27.69], [-8.36, 0.34, 48.41], [-7.11, 2.65, 47.84], [-9.65, 2.65, 45.66], [-8.39, 0.34, 43.57], [-7.13, 2.65, 42.77], [-8.37, 0.34, 40.88], [-7.11, 2.65, 40.09], [-9.66, 2.65, 37.98], [-8.39, 0.34, 35.88], [-7.13, 2.65, 35.08], [-8.37, 0.34, 33.19], [-7.11, 2.65, 32.39], [-9.64, 2.64, 30.3], [-8.41, 0.52, 27.9], [-7.12, 2.84, 27.42]], "relaxed_positions_A": [[-12.23, 1.66, 7.59], [-10.7, 2.25, 8.57], [-12.23, 3.32, 9.42], [-10.7, 0.94, 10.01], [-12.23, 0.0, 10.89], [-10.7, 3.7, 11.78], [-12.23, 1.39, 12.29], [-10.7, 2.31, 13.18], [-12.23, 3.22, 14.09], [-10.7, 0.91, 14.58], [-12.23, 4.62, 15.49], [-10.7, 3.71, 16.4], [-12.23, 1.4, 16.89], [-10.7, 2.31, 17.8], [-12.23, 3.22, 18.71], [-10.7, 0.91, 19.2], [-12.23, 0.0, 20.11], [-10.7, 3.67, 21.02], [-12.22, 1.34, 21.62], [-10.68, 2.32, 22.51], [-12.22, 3.29, 23.33], [-10.67, 1.06, 24.08], [-12.29, 4.67, 24.71], [-10.83, 3.88, 25.76], [-9.17, 1.66, 7.59], [-7.65, 2.25, 8.57], [-9.17, 3.32, 9.42], [-7.65, 0.94, 10.01], [-9.17, 0.0, 10.89], [-7.65, 3.7, 11.78], [-9.17, 1.39, 12.29], [-7.64, 2.31, 13.18], [-9.17, 3.22, 14.09], [-7.64, 0.91, 14.58], [-9.17, 4.62, 15.49], [-7.64, 3.71, 16.4], [-9.17, 1.4, 16.89], [-7.64, 2.31, 17.8], [-9.17, 3.22, 18.71], [-7.64, 0.91, 19.2], [-9.17, 0.0, 20.11], [-7.65, 3.67, 21.01], [-9.17, 1.36, 21.6], [-7.67, 2.34, 22.5], [-9.17, 3.32, 23.4], [-7.62, 0.96, 24.01], [-9.06, 4.6, 25.07], [-7.35, 3.39, 25.46], [-6.12, 1.66, 7.59], [-4.59, 2.25, 8.57], [-6.12, 3.32, 9.42], [-4.59, 0.94, 10.01], [-6.12, 0.0, 10.89], [-4.59, 3.7, 11.78], [-6.12, 1.39, 12.29], [-4.59, 2.31, 13.18], [-6.12, 3.22, 14.09], [-4.59, 0.91, 14.58], [-6.12, 4.62, 15.49], [-4.59, 3.71, 16.4], [-6.12, 1.4, 16.89], [-4.59, 2.31, 17.8], [-6.12, 3.22, 18.71], [-4.59, 0.91, 19.2], [-6.12, 0.0, 20.11], [-4.59, 3.67, 20.93], [-6.16, 1.36, 21.56], [-4.59, 2.32, 22.33], [-6.06, 3.32, 23.23], [-4.57, 1.09, 23.85], [-6.03, 4.65, 24.68], [-4.41, 4.22, 25.76], [-3.06, 1.66, 7.59], [-1.53, 2.25, 8.57], [-3.06, 3.32, 9.42], [-1.53, 0.94, 10.01], [-3.06, 0.0, 10.89], [-1.53, 3.7, 11.78], [-3.06, 1.39, 12.29], [-1.53, 2.31, 13.18], [-3.06, 3.22, 14.09], [-1.53, 0.91, 14.58], [-3.06, 4.62, 15.49], [-1.53, 3.71, 16.4], [-3.06, 1.4, 16.89], [-1.53, 2.31, 17.8], [-3.06, 3.22, 18.71], [-1.53, 0.91, 19.2], [-3.06, 0.0, 20.11], [-1.53, 3.69, 20.97], [-3.02, 1.36, 21.53], [-1.48, 2.37, 22.41], [-3.11, 3.32, 23.14], [-1.45, 1.05, 23.85], [-2.97, 0.06, 24.52], [-1.67, 3.48, 25.28], [-0.0, 1.66, 7.59], [-13.76, 2.25, 8.57], [-0.0, 3.32, 9.42], [-13.76, 0.94, 10.01], [-0.0, 0.0, 10.89], [-13.76, 3.7, 11.78], [-15.29, 1.39, 12.29], [-13.76, 2.31, 13.18], [0.0, 3.22, 14.09], [-13.76, 0.91, 14.58], [0.0, 4.62, 15.49], [-13.76, 3.71, 16.4], [0.0, 1.4, 16.89], [-13.76, 2.31, 17.8], [0.0, 3.22, 18.71], [-13.76, 0.91, 19.2], [0.0, 0.0, 20.11], [-13.75, 3.67, 20.99], [-15.26, 1.39, 21.54], [-13.76, 2.33, 22.47], [-15.26, 3.39, 23.24], [-13.83, 1.07, 24.06], [-0.11, 4.63, 24.95], [-13.81, 3.6, 25.58], [-4.57, 2.55, 48.31], [-3.31, 0.24, 47.74], [-5.85, 0.25, 45.56], [-4.59, 2.55, 43.47], [-3.34, 0.24, 42.67], [-4.58, 2.55, 40.78], [-3.32, 0.24, 39.98], [-5.87, 0.24, 37.88], [-4.59, 2.55, 35.78], [-3.34, 0.24, 34.98], [-4.58, 2.55, 33.09], [-3.32, 0.24, 32.29], [-5.93, 0.24, 30.23], [-4.67, 2.49, 28.33], [-3.52, 0.17, 27.46], [-0.74, 0.24, 48.31], [-14.78, 2.55, 47.74], [-2.03, 2.56, 45.56], [-0.77, 0.24, 43.47], [-14.8, 2.55, 42.67], [-0.75, 0.24, 40.78], [-14.78, 2.55, 39.98], [-2.04, 2.55, 37.88], [-0.77, 0.24, 35.78], [-14.8, 2.55, 34.98], [-0.75, 0.24, 33.09], [-14.78, 2.55, 32.29], [-2.01, 2.57, 30.11], [-0.74, 0.5, 27.63], [-14.63, 2.76, 27.18], [-12.21, 2.55, 48.31], [-10.96, 0.24, 47.74], [-13.5, 0.25, 45.56], [-12.24, 2.55, 43.47], [-10.98, 0.24, 42.67], [-12.22, 2.55, 40.78], [-10.96, 0.24, 39.98], [-13.51, 0.24, 37.88], [-12.24, 2.55, 35.78], [-10.98, 0.24, 34.98], [-12.22, 2.55, 33.09], [-10.96, 0.24, 32.29], [-13.58, 0.22, 30.2], [-12.25, 2.43, 28.31], [-11.04, 0.1, 27.53], [-8.39, 0.24, 48.31], [-7.13, 2.55, 47.74], [-9.67, 2.56, 45.56], [-8.41, 0.24, 43.47], [-7.16, 2.55, 42.67], [-8.4, 0.24, 40.78], [-7.14, 2.55, 39.98], [-9.69, 2.55, 37.88], [-8.41, 0.24, 35.78], [-7.16, 2.55, 34.98], [-8.4, 0.24, 33.09], [-7.14, 2.55, 32.29], [-9.67, 2.56, 30.2], [-8.45, 0.47, 27.75], [-7.12, 2.74, 27.29]], "largest_force_eV_per_A": 0.078}, "run_times": ["structure search with the learned potential PET-MAD and D3 (180 atoms): 498 s on 16 vCPUs (AMD EPYC).", "r²SCAN+rVV10 potentials and edges of a bulk crystal in our DFT code, 2 runs (5 to 6 atoms): 4 to 6 s each on 16 vCPUs (AMD EPYC).", "HSE06 band edges of a bulk crystal in our DFT code, 2 runs (5 to 6 atoms): 6 to 16 s each on 16 vCPUs (AMD EPYC, Intel Xeon).", "r²SCAN+rVV10 relaxation of a slab in our DFT code (180 atoms): 2,250 s on 60 vCPUs (AMD EPYC).", "r²SCAN+rVV10 single point of a slab in our DFT code (180 atoms): 439 s on 60 vCPUs (AMD EPYC).", "r²SCAN+rVV10 relaxation of a slab in our DFT code, 2 runs (60 to 120 atoms): 49 to 776 s each on 16 vCPUs (AMD EPYC, Intel Xeon).", "r²SCAN+rVV10 single point of a slab in our DFT code, 2 runs (60 to 120 atoms): 46 to 176 s each on 16 vCPUs (AMD EPYC).", "r²SCAN+rVV10 relaxation of a slab in our DFT code, with no result as it stopped with an error, 2 runs: 1,135 to 1,461 s each on 16 vCPUs (Intel Xeon)."]}